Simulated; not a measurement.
{"material": "P6₃/mmc InSe(0001) on Ia-3 Dy₂O₃(110)", "family": "junctions of semiconductors and insulators", "design": {"substrate": "Dy2O3", "film": "InSe", "fit": 1}, "method": "One abrupt interface between two stoichiometric slabs in vacuum, at 0 K, with the film strained to the substrate. Indices are on the axes of each space group's standard setting. Each crystal was relaxed beforehand in r²SCAN+rVV10 in VASP. The learned potential PET-MAD ranked its faces and endings, and with D3 chose the arrangement, and but for magnetic metals and some other magnets set the film's thinning and inner displacements and each slab's far face, which DFT holds as they are. r²SCAN+rVV10 in our DFT code (PAW, 480 eV, dipole correction) relaxed up to 6 Å on each side of the interface, and the same atoms of each slab alone, for up to three pairs of endings. The values are those of the pair with the highest work of separation less the cost of its two cuts, which is the potential's less what the bare slabs gain in DFT. Band edges are those of the unstrained bulk crystals in HSE06, plus any spin–orbit shift from r²SCAN in VASP, lined up by the atoms' potentials in each slab's middle, and followed to the interface along any field there.", "check_against_measurements": {"summary": "The valence offsets were compared with published measurements on 103 pairs, whatever face was measured, and the conduction offsets on 40, many of them derived from measured gaps. They were 0.91 and 0.93 eV off (root mean square). Half of the valence offsets were within 0.38 eV, but 19 missed by over 1 eV, and the worst by 3.9 eV. Sorted afterwards, those with a face that is said to be made neutral by a partly filled plane, or with a warning of a field, did no better than predicting no change, and those with a gap of over 6 eV were about 1.2 eV off. The work and the dipole are unchecked. About a fifth of the library was added after this comparison: most of its magnets, ordered alloys and semimetals, every crystal of over 24 atoms, and those with Pr, Nd or a noble gas.", "properties": {"valence offset": {"bar": "missed, with a mean error in a change of 0.92 eV, against a bar of 0.35 and 1.76 for predicting no change", "least_change_taken_as_resolved": "0.95 eV"}, "conduction offset": {"bar": "missed, with a mean error in a change of 0.70 eV, against a bar of 0.35 and 1.42 for predicting no change", "least_change_taken_as_resolved": "0.95 eV"}}}, "known_limit": "Where our DFT code holds a lanthanide's 4f shell in the core, it uses pslibrary's PAW files with an added f projector. That projector was set by agreement with VASP, so a repeat in VASP isn't wholly independent.", "warnings": ["The 4f electrons of Dy are held in the core, as for a trivalent atom, by pslibrary's PAW files with an added f projector that was set by agreement with VASP.", "Only those faces of Dy₂O₃ that have small cells were tried, so it may have one of lower energy.", "Nothing tests how far the two crystals would react in time, or whether this interface could be grown. Other faces, endings or oxygen contents can give very different values."], "substrate": {"formula": "Dy2O3", "space_group": "Ia-3", "lattice_lengths_A": [10.57, 10.57, 10.57], "face": "(110)", "cells_in_the_ending": 1, "outer_planes_before_relaxing": "DyO₃, Dy₃O₂ at 0.4 Å, O at 0.6 Å, Dy₃O₃ at 2.1 Å", "on_the_relaxed_bare_face": "each element's outermost atom lies at a depth of 0.0 Å for O and 0.2 Å for Dy", "hse06_gap_eV": 5.49, "r2scan_rvv10_gap_without_spin_orbit_coupling_eV": 4.43, "spin_orbit_coupling_included": true, "bare_ionisation_energy_eV": 6.06, "bare_electron_affinity_eV": 0.57}, "film": {"formula": "InSe", "space_group": "P6_3/mmc", "lattice_lengths_A": [4.026, 4.026, 16.911], "face": "(0001)", "cells_in_the_ending": 1, "outer_planes_before_relaxing": "Se, In at 1.3 Å", "on_the_relaxed_bare_face": "each element's outermost atom lies at a depth of 0.0 Å for Se and 1.2 Å for In", "note": "The lattice lengths are the unstrained crystal's, and the bare levels the strained film's.", "hse06_gap_eV": 1.12, "r2scan_rvv10_gap_without_spin_orbit_coupling_eV": 0.81, "spin_orbit_coupling_included": true, "bare_ionisation_energy_eV": 5.71, "bare_electron_affinity_eV": 4.58}, "fit": "11 cells of InSe(0001) on 2 of Dy₂O₃(110), with [5-4-10] along [001], in 158.0 Å² and 332 atoms; the film is strained by +4.5% and −2.0% in the plane and −0.9% along its normal", "values": {"valence_offset_eV": 0.67, "conduction_offset_eV": -3.7, "work_of_separation_J_per_m2": 0.41, "shortest_distance_across_A": 2.95, "interface_dipole_eV": 0.31, "alignment": "straddling (type I), with the lower conduction edge in InSe and the higher valence edge in InSe"}, "standard_errors": {"valence_offset_eV": 0.11, "conduction_offset_eV": 0.11, "interface_dipole_eV": 0.01, "shortest_distance_across_A": 0.05}, "definitions": {"valence_offset_eV": "The film's valence edge less the substrate's.", "conduction_offset_eV": "The film's conduction edge less the substrate's.", "work_of_separation_J_per_m2": "The energy to part the interface into two relaxed slabs, with the film still strained.", "shortest_distance_across_A": "The shortest distance between an atom of the substrate and one of the film.", "interface_dipole_eV": "How far joining raises the film's levels against the substrate's, from where a common vacuum level puts them.", "standard_errors": "Rough allowances for tied endings, a field in a slab, charge in r²SCAN's bands or a semimetal's gap on the k-mesh. They aren't statistical, and leave out the method's own error."}, "search": ["the learned potential PET-MAD, with D3's dispersion, relaxed 64 placings of 2 pairs of endings, and has a work of separation of 0.52 J/m² for this one", "Dy₂O₃ ends, before relaxing and in one cell of its face, in DyO₃, Dy₃O₂ at 0.4 Å, O at 0.6 Å, Dy₃O₃ at 2.1 Å", "InSe ends, before relaxing and in one cell of its face, in Se, In at 1.3 Å", "the potential has no spin, and was given Y in place of Dy"], "other_endings": ["in the same DFT with Dy₂O₃ ending in Dy₃O₃, DyO₃ at 0.4 Å, DyO₃ at 1.9 Å, Dy₃O₂ at 2.2 Å, which ranks 0.01 J/m² behind: valence offset +0.44 eV, conduction offset −3.93 eV, dipole +0.29 eV and work of separation 0.40 J/m², with a bare ionisation energy of 5.86 eV for Dy₂O₃ and Se–Dy nearest across (its joined cell's furthest atom, of O, moved 0.30 Å)", "another pair of endings ties with the first, in this ranking or in the potential's alone, so its values could have come first"], "bonding": "shortest distance across 2.95 Å (Se–O, the film's atom first); contacts within 1.17 times their covalent radii and 0.7 Å of both atoms' shortest: Se–Dy 5.7 per nm² at 3.01–3.52 Å", "structure": {"cell_A": [[6.102, 8.63, 0.0], [-12.205, 8.63, 0.0], [0.0, 0.0, 56.0]], "symbols": "Dy O O O Dy Dy O O O Dy O Dy O O Dy Dy O O Dy O Dy O O O Dy Dy O O O Dy O Dy O O Dy Dy O O Dy O Dy O O O Dy Dy O O O Dy O Dy O O Dy Dy O O Dy O Dy O O O Dy Dy O O O Dy O Dy O O Dy Dy O O Dy O Dy O O O Dy Dy O O O Dy O Dy O O Dy Dy O O Dy O Dy O O O Dy Dy O O O Dy O Dy O O Dy Dy O O Dy O Dy O O O Dy Dy O O O Dy O Dy O O Dy Dy O O Dy O Dy O O O Dy Dy O O O Dy O Dy O O Dy Dy O O Dy O Dy O O O Dy Dy O O O Dy O Dy O O Dy Dy O O Dy O Dy O O O Dy Dy O O O Dy O Dy O O Dy Dy O O Dy O Se In In Se Se In In Se Se In In Se Se In In Se Se In In Se Se In In Se Se In In Se Se In In Se Se In In Se Se In In Se Se In In Se Se In In Se Se In In Se Se In In Se Se In In Se Se In In Se Se In In Se Se In In Se Se In In Se Se In In Se Se In In Se Se In In Se Se In In Se Se In In Se Se In In Se Se In In Se Se In In Se Se In In Se Se In In Se Se In In Se Se In In Se Se In In Se Se In In Se", "substrate_atoms": 200, "positions_from_the_learned_potential_A": [[1.73, 5.12, 7.15], [5.41, 7.99, 7.12], [-7.06, 9.45, 7.1], [-8.28, 13.76, 7.19], [-7.83, 11.55, 7.35], [-1.75, 7.25, 7.37], [-5.72, 11.9, 7.5], [2.04, 3.06, 7.44], [-0.43, 5.51, 7.31], [-4.91, 9.81, 7.53], [-0.76, 8.54, 8.73], [4.39, 6.59, 8.73], [2.03, 6.39, 8.86], [-0.49, 2.27, 9.02], [-1.5, 4.28, 8.98], [-7.66, 8.61, 9.05], [-5.61, 14.95, 9.14], [-8.19, 10.8, 9.38], [-10.52, 10.64, 9.34], [-5.42, 8.72, 9.39], [-1.33, 7.39, 10.75], [-5.62, 11.87, 10.8], [-8.14, 14.23, 10.78], [-0.47, 5.25, 10.88], [1.72, 5.67, 10.98], [-4.4, 9.99, 10.96], [2.05, 3.47, 11.05], [0.83, 7.83, 11.12], [-11.36, 9.42, 11.14], [-7.81, 12.02, 11.2], [3.9, 8.62, 12.51], [-4.77, 13.08, 12.59], [-2.32, 6.71, 12.6], [-8.43, 10.47, 12.74], [4.58, 6.47, 12.83], [1.53, 2.16, 12.83], [-0.73, 2.48, 12.92], [2.32, 6.24, 13.06], [1.72, 8.49, 13.07], [-6.95, 12.95, 13.15], [-4.38, 9.57, 14.46], [2.2, 3.51, 14.54], [-0.85, 5.11, 14.55], [-11.21, 9.49, 14.62], [-1.72, 7.27, 14.7], [-7.82, 11.59, 14.7], [0.47, 7.7, 14.78], [5.11, 7.37, 14.86], [-6.58, 9.72, 14.87], [1.33, 5.53, 14.94], [-6.83, 12.86, 16.25], [1.33, 2.3, 16.33], [-4.05, 10.74, 16.34], [2.58, 6.61, 16.48], [-7.63, 8.63, 16.57], [-1.53, 4.32, 16.57], [-8.68, 10.65, 16.66], [-2.05, 6.52, 16.8], [-7.43, 14.96, 16.81], [0.73, 4.4, 16.89], [-7.43, 11.73, 18.2], [0.47, 7.54, 18.27], [-11.21, 9.89, 18.28], [-6.58, 9.56, 18.36], [-4.38, 9.99, 18.44], [1.72, 5.67, 18.44], [5.11, 7.77, 18.52], [-5.25, 12.15, 18.59], [-8.3, 13.75, 18.6], [-1.72, 7.69, 18.68], [0.83, 4.32, 19.97], [-7.83, 8.78, 20.09], [-8.43, 11.03, 20.06], [-5.37, 14.78, 20.23], [-10.68, 10.78, 20.32], [4.58, 6.49, 20.32], [2.32, 6.8, 20.37], [-3.79, 10.55, 20.55], [-1.32, 4.17, 20.54], [-10.02, 8.62, 20.62], [1.74, 5.29, 21.96], [5.24, 7.82, 22.04], [-6.93, 9.48, 22.01], [-8.17, 13.83, 22.06], [-7.79, 11.64, 22.19], [-1.75, 7.26, 22.3], [-5.57, 12.03, 22.32], [2.07, 3.07, 22.3], [-0.48, 5.37, 22.38], [-4.7, 9.88, 22.57], [-0.73, 8.59, 23.71], [4.34, 6.66, 23.78], [2.08, 6.49, 23.72], [-0.35, 2.41, 23.95], [-1.5, 4.31, 23.95], [-7.6, 8.7, 23.96], [-5.76, 14.73, 24.03], [-8.19, 10.92, 24.19], [-10.39, 10.66, 24.17], [-5.43, 8.72, 24.32], [-1.32, 13.75, 7.15], [-3.74, 7.99, 7.12], [2.09, 9.45, 7.1], [-5.23, 5.13, 7.19], [1.32, 11.55, 7.35], [-4.8, 15.88, 7.37], [-2.67, 3.27, 7.5], [-1.01, 11.7, 7.44], [-3.49, 14.14, 7.31], [4.25, 9.81, 7.53], [-9.91, 8.54, 8.73], [-4.77, 6.59, 8.73], [-7.12, 6.39, 8.86], [-3.54, 10.9, 9.02], [-4.55, 12.91, 8.98], [1.5, 8.61, 9.05], [-2.56, 6.32, 9.14], [0.96, 10.8, 9.38], [-1.37, 10.64, 9.34], [3.73, 8.72, 9.39], [-4.38, 16.02, 10.75], [-2.57, 3.24, 10.8], [-5.09, 5.6, 10.78], [-3.53, 13.88, 10.88], [-7.43, 5.67, 10.98], [-1.35, 1.36, 10.96], [-1.0, 12.1, 11.05], [-8.32, 7.83, 11.12], [-2.2, 9.42, 11.14], [-4.76, 3.39, 11.2], [-5.25, 8.62, 12.51], [-1.72, 4.45, 12.59], [-5.38, 15.34, 12.6], [0.73, 10.47, 12.74], [-4.58, 6.47, 12.83], [-1.53, 10.79, 12.83], [-3.78, 11.11, 12.92], [-6.83, 6.24, 13.06], [-7.43, 8.49, 13.07], [-3.9, 4.32, 13.15], [-1.33, 0.94, 14.46], [-0.85, 12.14, 14.54], [-3.9, 13.74, 14.55], [-2.05, 9.49, 14.62], [-4.77, 15.9, 14.7], [1.33, 11.59, 14.7], [-8.68, 7.7, 14.78], [-4.05, 7.37, 14.86], [2.58, 9.72, 14.87], [-1.72, 14.16, 14.94], [-3.78, 4.23, 16.25], [-1.72, 10.93, 16.33], [-1.0, 2.11, 16.34], [-6.58, 6.61, 16.48], [1.53, 8.63, 16.57], [-4.58, 12.95, 16.57], [0.47, 10.65, 16.66], [-5.11, 15.15, 16.8], [-4.38, 6.33, 16.81], [-2.32, 13.03, 16.89], [-4.38, 3.1, 18.2], [-8.68, 7.54, 18.27], [-2.05, 9.89, 18.28], [2.58, 9.56, 18.36], [-1.33, 1.36, 18.44], [-7.43, 5.67, 18.44], [-4.05, 7.77, 18.52], [-2.2, 3.52, 18.59], [-5.25, 5.12, 18.6], [-10.88, 7.69, 18.68], [-2.21, 12.95, 19.97], [1.33, 8.78, 20.09], [0.73, 11.02, 20.06], [-2.32, 6.15, 20.24], [-1.52, 10.78, 20.31], [-4.57, 6.49, 20.32], [-6.83, 6.8, 20.36], [-0.73, 1.92, 20.54], [-4.37, 12.81, 20.54], [-0.87, 8.62, 20.65], [-7.41, 5.3, 21.95], [-3.92, 7.83, 22.06], [2.23, 9.46, 22.0], [-5.13, 5.19, 22.07], [1.36, 11.61, 22.2], [-4.79, 15.91, 22.29], [-2.52, 3.38, 22.31], [-0.96, 11.69, 22.29], [-3.53, 14.02, 22.35], [-1.65, 1.22, 22.56], [-9.89, 8.68, 23.66], [-4.85, 6.69, 23.79], [-7.12, 6.56, 23.68], [-3.37, 11.08, 23.95], [-4.51, 13.0, 23.94], [1.58, 8.64, 23.97], [-2.76, 6.05, 24.05], [0.97, 10.83, 24.2], [-1.22, 10.6, 24.14], [3.75, 8.68, 24.29], [-7.53, 13.58, 48.9], [-6.95, 11.28, 47.66], [-6.95, 11.28, 44.86], [-7.52, 13.59, 43.62], [-6.95, 11.3, 40.51], [-7.52, 13.61, 39.27], [-7.52, 13.61, 36.48], [-6.95, 11.3, 35.24], [-7.54, 13.58, 32.12], [-6.96, 11.29, 30.88], [-6.96, 11.26, 28.07], [-7.58, 13.57, 26.77], [-3.64, 14.37, 48.9], [-3.07, 12.07, 47.66], [-3.07, 12.07, 44.86], [-3.64, 14.37, 43.62], [-3.06, 12.09, 40.51], [-3.64, 14.39, 39.27], [-3.64, 14.39, 36.48], [-3.07, 12.09, 35.24], [-3.66, 14.37, 32.12], [-3.09, 12.07, 30.92], [-3.23, 12.04, 28.16], [-3.67, 14.3, 26.81], [-8.64, 9.66, 48.9], [-8.06, 7.36, 47.66], [-8.06, 7.36, 44.86], [-8.63, 9.67, 43.62], [-8.06, 7.38, 40.51], [-8.63, 9.68, 39.27], [-8.63, 9.68, 36.48], [-8.06, 7.38, 35.24], [-8.65, 9.66, 32.12], [-8.08, 7.35, 30.92], [-8.08, 7.23, 28.13], [-8.67, 9.56, 26.96], [-0.87, 11.23, 48.9], [-0.3, 8.93, 47.66], [-0.29, 8.93, 44.86], [-0.86, 11.23, 43.62], [-0.29, 8.95, 40.51], [-0.86, 11.25, 39.27], [-0.86, 11.25, 36.48], [-0.29, 8.95, 35.24], [-0.88, 11.23, 32.12], [-0.31, 8.93, 30.94], [-0.39, 8.84, 28.2], [-0.94, 11.22, 27.06], [-5.86, 6.52, 48.9], [-5.29, 4.22, 47.66], [-5.29, 4.22, 44.86], [-5.86, 6.53, 43.62], [-5.28, 4.24, 40.51], [-5.86, 6.54, 39.27], [-5.86, 6.55, 36.48], [-5.28, 4.24, 35.24], [-5.87, 6.52, 32.12], [-5.29, 4.22, 30.9], [-5.22, 4.2, 28.1], [-5.84, 6.47, 26.88], [-4.75, 10.45, 48.9], [-4.18, 8.14, 47.66], [-4.18, 8.15, 44.86], [-4.75, 10.45, 43.62], [-4.17, 8.16, 40.51], [-4.75, 10.47, 39.27], [-4.75, 10.47, 36.48], [-4.17, 8.16, 35.24], [-4.76, 10.44, 32.12], [-4.19, 8.15, 30.88], [-4.18, 8.17, 28.06], [-4.81, 10.45, 26.78], [1.91, 8.09, 48.9], [2.48, 5.79, 47.66], [2.48, 5.79, 44.86], [1.91, 8.1, 43.62], [2.48, 5.81, 40.51], [1.91, 8.11, 39.27], [1.91, 8.11, 36.48], [2.48, 5.81, 35.24], [1.89, 8.09, 32.12], [2.47, 5.79, 30.9], [2.46, 5.72, 28.09], [1.84, 8.08, 26.99], [-3.09, 3.39, 48.9], [3.59, 9.71, 47.66], [3.59, 9.71, 44.86], [-3.08, 3.39, 43.62], [3.59, 9.73, 40.51], [-3.08, 3.41, 39.27], [-3.08, 3.41, 36.48], [3.59, 9.73, 35.24], [-3.1, 3.38, 32.12], [3.58, 9.72, 30.86], [3.63, 9.72, 28.02], [-3.07, 3.38, 26.75], [-1.98, 7.31, 48.9], [-1.4, 5.0, 47.66], [-1.4, 5.01, 44.86], [-1.97, 7.31, 43.62], [-1.4, 5.03, 40.51], [-1.97, 7.33, 39.27], [-1.97, 7.33, 36.48], [-1.4, 5.03, 35.24], [-1.99, 7.31, 32.12], [-1.42, 5.01, 30.89], [-1.46, 5.02, 28.08], [-1.99, 7.32, 26.78], [-0.31, 0.25, 48.9], [-5.84, 15.2, 47.66], [-5.84, 15.21, 44.86], [-0.31, 0.25, 43.62], [-5.84, 15.22, 40.51], [-0.31, 0.27, 39.27], [-0.31, 0.27, 36.48], [-5.84, 15.22, 35.24], [-0.33, 0.24, 32.12], [-5.86, 15.2, 30.86], [-5.89, 15.21, 28.03], [-0.32, 0.23, 26.73], [0.8, 4.17, 48.9], [-10.84, 10.5, 47.66], [-10.83, 10.5, 44.86], [0.8, 4.17, 43.62], [-10.83, 10.52, 40.51], [0.8, 4.19, 39.27], [0.8, 4.19, 36.48], [-10.83, 10.52, 35.24], [0.78, 4.17, 32.12], [-10.85, 10.5, 30.93], [-10.94, 10.41, 28.14], [0.78, 4.12, 26.8]], "relaxed_positions_A": [[1.73, 5.12, 7.15], [5.41, 7.99, 7.12], [-7.06, 9.45, 7.1], [-8.28, 13.76, 7.19], [-7.83, 11.55, 7.35], [-1.75, 7.25, 7.37], [-5.72, 11.9, 7.5], [2.04, 3.06, 7.44], [-0.43, 5.51, 7.31], [-4.91, 9.81, 7.53], [-0.76, 8.54, 8.73], [4.39, 6.59, 8.73], [2.03, 6.39, 8.86], [-0.49, 2.27, 9.02], [-1.5, 4.28, 8.98], [-7.66, 8.61, 9.05], [-5.61, 14.95, 9.14], [-8.19, 10.8, 9.38], [-10.52, 10.64, 9.34], [-5.42, 8.72, 9.39], [-1.33, 7.39, 10.75], [-5.62, 11.87, 10.8], [-8.14, 14.23, 10.78], [-0.47, 5.25, 10.88], [1.72, 5.67, 10.98], [-4.4, 9.99, 10.96], [2.05, 3.47, 11.05], [0.83, 7.83, 11.12], [-11.36, 9.42, 11.14], [-7.81, 12.02, 11.2], [3.9, 8.62, 12.51], [-4.77, 13.08, 12.59], [-2.32, 6.71, 12.6], [-8.43, 10.47, 12.74], [4.58, 6.47, 12.83], [1.53, 2.16, 12.83], [-0.73, 2.48, 12.92], [2.32, 6.24, 13.06], [1.72, 8.49, 13.07], [-6.95, 12.95, 13.15], [-4.38, 9.57, 14.46], [2.2, 3.51, 14.54], [-0.85, 5.11, 14.55], [-11.21, 9.49, 14.62], [-1.72, 7.27, 14.7], [-7.82, 11.59, 14.7], [0.47, 7.7, 14.78], [5.11, 7.37, 14.86], [-6.58, 9.72, 14.87], [1.33, 5.53, 14.94], [-6.83, 12.86, 16.25], [1.33, 2.3, 16.33], [-4.05, 10.74, 16.34], [2.58, 6.61, 16.48], [-7.63, 8.63, 16.57], [-1.53, 4.32, 16.57], [-8.68, 10.65, 16.66], [-2.05, 6.52, 16.8], [-7.43, 14.96, 16.81], [0.73, 4.4, 16.89], [-7.43, 11.73, 18.2], [0.47, 7.54, 18.27], [-11.21, 9.89, 18.28], [-6.58, 9.56, 18.36], [-4.38, 9.99, 18.44], [1.72, 5.67, 18.44], [5.11, 7.77, 18.52], [-5.25, 12.15, 18.59], [-8.3, 13.75, 18.6], [-1.72, 7.69, 18.68], [0.84, 4.31, 19.98], [-7.83, 8.78, 20.06], [-8.43, 11.02, 20.06], [-5.37, 14.79, 20.24], [-10.68, 10.78, 20.29], [4.58, 6.49, 20.29], [2.32, 6.8, 20.38], [-3.78, 10.55, 20.56], [-1.32, 4.17, 20.52], [-10.01, 8.63, 20.63], [1.75, 5.29, 21.94], [5.23, 7.82, 22.05], [-6.92, 9.48, 22.01], [-8.17, 13.82, 22.04], [-7.79, 11.64, 22.16], [-1.75, 7.26, 22.27], [-5.57, 12.03, 22.3], [2.08, 3.07, 22.29], [-0.48, 5.39, 22.36], [-4.7, 9.89, 22.56], [-0.74, 8.6, 23.68], [4.35, 6.66, 23.74], [2.08, 6.48, 23.72], [-0.36, 2.41, 23.97], [-1.49, 4.32, 23.91], [-7.6, 8.7, 23.91], [-5.76, 14.75, 24.06], [-8.18, 10.93, 24.19], [-10.38, 10.67, 24.14], [-5.44, 8.73, 24.34], [-1.32, 13.75, 7.15], [-3.74, 7.99, 7.12], [2.09, 9.45, 7.1], [-5.23, 5.13, 7.19], [1.32, 11.55, 7.35], [-4.8, 15.88, 7.37], [-2.67, 3.27, 7.5], [-1.01, 11.7, 7.44], [-3.49, 14.14, 7.31], [4.25, 9.81, 7.53], [-9.91, 8.54, 8.73], [-4.77, 6.59, 8.73], [-7.12, 6.39, 8.86], [-3.54, 10.9, 9.02], [-4.55, 12.91, 8.98], [1.5, 8.61, 9.05], [-2.56, 6.32, 9.14], [0.96, 10.8, 9.38], [-1.37, 10.64, 9.34], [3.73, 8.72, 9.39], [-4.38, 16.02, 10.75], [-2.57, 3.24, 10.8], [-5.09, 5.6, 10.78], [-3.53, 13.88, 10.88], [-7.43, 5.67, 10.98], [-1.35, 1.36, 10.96], [-1.0, 12.1, 11.05], [-8.32, 7.83, 11.12], [-2.2, 9.42, 11.14], [-4.76, 3.39, 11.2], [-5.25, 8.62, 12.51], [-1.72, 4.45, 12.59], [-5.38, 15.34, 12.6], [0.73, 10.47, 12.74], [-4.58, 6.47, 12.83], [-1.53, 10.79, 12.83], [-3.78, 11.11, 12.92], [-6.83, 6.24, 13.06], [-7.43, 8.49, 13.07], [-3.9, 4.32, 13.15], [-1.33, 0.94, 14.46], [-0.85, 12.14, 14.54], [-3.9, 13.74, 14.55], [-2.05, 9.49, 14.62], [-4.77, 15.9, 14.7], [1.33, 11.59, 14.7], [-8.68, 7.7, 14.78], [-4.05, 7.37, 14.86], [2.58, 9.72, 14.87], [-1.72, 14.16, 14.94], [-3.78, 4.23, 16.25], [-1.72, 10.93, 16.33], [-1.0, 2.11, 16.34], [-6.58, 6.61, 16.48], [1.53, 8.63, 16.57], [-4.58, 12.95, 16.57], [0.47, 10.65, 16.66], [-5.11, 15.15, 16.8], [-4.38, 6.33, 16.81], [-2.32, 13.03, 16.89], [-4.38, 3.1, 18.2], [-8.68, 7.54, 18.27], [-2.05, 9.89, 18.28], [2.58, 9.56, 18.36], [-1.33, 1.36, 18.44], [-7.43, 5.67, 18.44], [-4.05, 7.77, 18.52], [-2.2, 3.52, 18.59], [-5.25, 5.12, 18.6], [-10.88, 7.69, 18.68], [-2.21, 12.94, 19.98], [1.32, 8.78, 20.06], [0.73, 11.02, 20.07], [-2.33, 6.16, 20.24], [-1.52, 10.78, 20.29], [-4.57, 6.48, 20.29], [-6.83, 6.8, 20.37], [-0.73, 1.92, 20.55], [-4.37, 12.81, 20.52], [-0.87, 8.62, 20.64], [-7.4, 5.29, 21.93], [-3.93, 7.83, 22.06], [2.25, 9.46, 21.99], [-5.12, 5.19, 22.06], [1.36, 11.62, 22.18], [-4.79, 15.92, 22.27], [-2.52, 3.39, 22.3], [-0.96, 11.7, 22.28], [-3.53, 14.03, 22.35], [-1.65, 1.23, 22.56], [-9.9, 8.69, 23.64], [-4.84, 6.69, 23.73], [-7.12, 6.56, 23.67], [-3.39, 11.07, 23.96], [-4.52, 13.0, 23.9], [1.57, 8.63, 23.9], [-2.77, 6.06, 24.06], [0.97, 10.83, 24.2], [-1.22, 10.6, 24.1], [3.74, 8.69, 24.32], [-7.54, 13.55, 48.83], [-6.97, 11.25, 47.59], [-6.97, 11.25, 44.79], [-7.54, 13.56, 43.55], [-6.97, 11.27, 40.44], [-7.54, 13.58, 39.2], [-7.54, 13.58, 36.41], [-6.97, 11.27, 35.17], [-7.56, 13.55, 32.06], [-6.98, 11.26, 30.8], [-6.96, 11.23, 27.99], [-7.59, 13.54, 26.74], [-3.66, 14.34, 48.83], [-3.09, 12.04, 47.59], [-3.09, 12.04, 44.79], [-3.66, 14.34, 43.55], [-3.08, 12.06, 40.44], [-3.65, 14.36, 39.2], [-3.66, 14.36, 36.41], [-3.08, 12.06, 35.17], [-3.67, 14.34, 32.06], [-3.11, 12.04, 30.85], [-3.26, 12.0, 28.1], [-3.68, 14.29, 26.79], [-8.65, 9.63, 48.83], [-8.08, 7.33, 47.59], [-8.08, 7.33, 44.79], [-8.65, 9.64, 43.55], [-8.08, 7.35, 40.44], [-8.65, 9.65, 39.2], [-8.65, 9.65, 36.41], [-8.08, 7.35, 35.17], [-8.67, 9.63, 32.06], [-8.09, 7.31, 30.85], [-8.09, 7.23, 28.08], [-8.7, 9.55, 26.92], [-0.89, 11.2, 48.83], [-0.31, 8.9, 47.59], [-0.31, 8.9, 44.79], [-0.88, 11.2, 43.55], [-0.31, 8.92, 40.44], [-0.88, 11.22, 39.2], [-0.88, 11.22, 36.41], [-0.31, 8.92, 35.17], [-0.9, 11.2, 32.06], [-0.33, 8.9, 30.87], [-0.41, 8.82, 28.13], [-0.96, 11.2, 27.03], [-5.88, 6.49, 48.83], [-5.31, 4.19, 47.59], [-5.3, 4.19, 44.79], [-5.88, 6.5, 43.55], [-5.3, 4.21, 40.44], [-5.87, 6.51, 39.2], [-5.87, 6.52, 36.41], [-5.3, 4.21, 35.17], [-5.89, 6.49, 32.06], [-5.31, 4.19, 30.83], [-5.25, 4.2, 28.05], [-5.87, 6.46, 26.82], [-4.77, 10.42, 48.83], [-4.2, 8.11, 47.59], [-4.19, 8.12, 44.79], [-4.77, 10.42, 43.55], [-4.19, 8.13, 40.44], [-4.76, 10.44, 39.2], [-4.76, 10.44, 36.41], [-4.19, 8.13, 35.17], [-4.78, 10.41, 32.06], [-4.21, 8.12, 30.79], [-4.19, 8.15, 27.97], [-4.81, 10.42, 26.68], [1.89, 8.06, 48.83], [2.46, 5.76, 47.59], [2.46, 5.76, 44.79], [1.89, 8.07, 43.55], [2.47, 5.78, 40.44], [1.89, 8.08, 39.2], [1.89, 8.08, 36.41], [2.46, 5.78, 35.17], [1.88, 8.06, 32.06], [2.45, 5.76, 30.83], [2.45, 5.7, 28.04], [1.82, 8.05, 26.93], [-3.1, 3.36, 48.83], [3.57, 9.68, 47.59], [3.57, 9.68, 44.79], [-3.1, 3.36, 43.55], [3.57, 9.7, 40.44], [-3.1, 3.38, 39.2], [-3.1, 3.38, 36.41], [3.57, 9.7, 35.17], [-3.12, 3.35, 32.06], [3.57, 9.68, 30.77], [3.61, 9.7, 27.93], [-3.11, 3.37, 26.7], [-2.0, 7.28, 48.83], [-1.42, 4.97, 47.59], [-1.42, 4.98, 44.79], [-1.99, 7.28, 43.55], [-1.42, 5.0, 40.44], [-1.99, 7.3, 39.2], [-1.99, 7.3, 36.41], [-1.42, 5.0, 35.17], [-2.01, 7.28, 32.06], [-1.44, 4.98, 30.82], [-1.49, 5.0, 28.02], [-2.0, 7.3, 26.71], [-0.33, 0.22, 48.83], [-5.86, 15.17, 47.59], [-5.86, 15.18, 44.79], [-0.33, 0.22, 43.55], [-5.86, 15.19, 40.44], [-0.32, 0.24, 39.2], [-0.33, 0.24, 36.41], [-5.86, 15.19, 35.17], [-0.34, 0.21, 32.06], [-5.87, 15.17, 30.77], [-5.91, 15.22, 27.94], [-0.34, 0.22, 26.63], [0.78, 4.14, 48.83], [-10.85, 10.47, 47.59], [-10.85, 10.47, 44.79], [0.78, 4.14, 43.55], [-10.85, 10.49, 40.44], [0.78, 4.16, 39.2], [0.78, 4.16, 36.41], [-10.85, 10.49, 35.17], [0.77, 4.14, 32.06], [-10.87, 10.47, 30.86], [-10.97, 10.38, 28.09], [0.76, 4.1, 26.79]], "largest_force_eV_per_A": 0.048}, "run_times": ["structure search with the learned potential PET-MAD and D3 (332 atoms): 751 s on 16 vCPUs (AMD EPYC).", "r²SCAN+rVV10 potentials and edges of a bulk crystal in our DFT code, 2 runs (8 to 40 atoms): 8 to 9 s each on 16 vCPUs (AMD EPYC, Intel Xeon).", "HSE06 band edges of a bulk crystal in our DFT code (40 atoms): 116 s on 60 vCPUs (AMD EPYC).", "HSE06 band edges of a bulk crystal in our DFT code (8 atoms): 14 s on 16 vCPUs (Intel Xeon).", "r²SCAN+rVV10 relaxation of a slab in our DFT code, 2 runs (332 atoms): 1,784 to 2,790 s each on 60 vCPUs (Intel Xeon).", "r²SCAN+rVV10 single point of a slab in our DFT code, 2 runs (332 atoms): 503 to 633 s each on 60 vCPUs (Intel Xeon).", "r²SCAN+rVV10 relaxation of a slab in our DFT code, 3 runs (132 to 200 atoms): 193 to 311 s each on 16 vCPUs (AMD EPYC, Intel Xeon).", "r²SCAN+rVV10 single point of a slab in our DFT code, 3 runs (132 to 200 atoms): 130 to 294 s each on 16 vCPUs (AMD EPYC, Intel Xeon)."]}